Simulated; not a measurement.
{"formula": "RaRe2O8", "space_group": "P-3m1", "property": "Bader charges", "method": {"name": "r²SCAN+rVV10, with Bader's analysis of the density", "program": "our DFT code", "known_error": "In our tests on over 100 crystals, our DFT code's and VASP's mean charges of an element differed by 0.01 e in the median, and by about 0.3 e at most, in perchlorates, where our DFT code's match a calculation with all the electrons."}, "notes": ["Sites are numbered by element in the order of the structure's list, and are given only where an element's atoms differ by 0.05 e or more.", "A Bader charge is not an oxidation state: in a salt it's usually smaller, and in an alloy it also counts how the atoms share the space.", "Our own script averages the atoms' charges, and gives any maximum of the density on a bond between two like atoms of a non-metal or metalloid to those atoms.", "The values leave out spin–orbit coupling.", "The remaining notes are on the crystal's structure and ground state.", "Nearly all the compounds of Ra from which the hull is built are copies of like elements' compounds, so a missing competing phase is likelier than usual.", "The gap in r²SCAN+rVV10 is typically 20 to 30% too narrow, by our tests."], "caution": "The crystal's structure or ground state is in some doubt; see the notes after the results.", "values": {"mean_charges_e": {"Ra": 1.79, "Re": 2.94, "O": -0.96}, "charges_of_unlike_sites_e": {"O1": -0.89, "O2": -0.98}, "mean_basin_volumes_Å3": {"Ra": 31.1, "Re": 11.4, "O": 18.2}}, "structure": {"cell": {"a": 6.888, "c": 4.87}, "sites": [["Ra", "1a", 0, 0, 0], ["Re", "2d", "1/3", "2/3", 0.4082], ["O", "2d", "1/3", "2/3", 0.7603], ["O", "6i", 0.1954, 0.8046, 0.2973]], "relaxed_in": "r²SCAN+rVV10", "starting_structure": "a guess, made by putting other elements into another crystal's structure, with its cell estimated from like compounds, by learned potentials and a fit to DFT's volumes"}, "ground_state": {"method": "r²SCAN+rVV10", "program": "our DFT code", "energy_above_hull_meV_per_atom": 0, "magnetic_order": "none"}, "notes_on_the_results": {"notes": ["The remaining notes are on the crystal's structure and ground state.", "The crystal's relaxation moved far from the starting structure."]}, "run_times": {"this_property": ["Our DFT code, r²SCAN+rVV10 single point with Bader charges (11 atoms, 243 k-points): 27 s on 4 vCPUs (Intel Xeon)."]}}